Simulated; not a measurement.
{"formula": "LaBe3P3", "space_group": "Pnma", "property": "plasma frequency and Fermi velocity", "method": {"name": "r²SCAN", "program": "The DFT code and BoltzTraP2 26.3.1", "known_error": "In our tests on 28 metals, its plasma frequencies missed the measured ones by 13% in the median and were mostly too high, most of all in the magnets Fe and FeSn, at 1.7 and 2.6 times the measured."}, "caution": "Some of these results are doubtful; see the notes after them.", "values": {"plasma_frequency_eV": null, "rms_fermi_velocity_1e5_m_per_s": null, "resistivity_times_mean_free_path_1e-16_ohm_m2": null}, "structure": {"cell": {"a": 11.456, "b": 3.734, "c": 10.706}, "sites": [["La", "4c", 0.1622, 0.25, 0.061], ["Be", "4c", 0.0512, 0.25, 0.7567], ["Be", "4c", 0.2067, 0.25, 0.3559], ["Be", "4c", 0.4364, 0.25, 0.9621], ["P", "4c", 0.1265, 0.25, 0.557], ["P", "4c", 0.361, 0.25, 0.7762], ["P", "4c", 0.4007, 0.25, 0.3565]], "relaxed_in": "r²SCAN", "starting_structure": "a guess, made by putting other elements into another crystal's structure, and relaxing or resizing it with learned potentials"}, "ground_state": {"method": "r²SCAN", "program": "dft", "energy_above_hull_meV_per_atom": 0, "magnetic_order": "none"}, "notes_on_the_results": {"notes": ["BoltzTraP2 interpolated the bands from 565 irreducible k-points. The sums over the Fermi surface are at 300 K, without spin–orbit coupling. The plasma frequency is Drude's, unscreened. All electrons are taken to have one mean free path λ, which isn't calculated. Correlations that make electrons heavier are left out. The figures below failed a check, so they are only a guide, and aren't given as values.", "The plasma frequency is 0.42 eV along c, 0.37 along b and 0.28 along a, with a root mean square of 0.36. The root-mean-square velocity is 2.28 × 10⁵ m/s. On their own k-mesh, these sums have 0.016 states per eV and atom at the Fermi level.", "The resistivity times λ is 701 × 10⁻¹⁶ Ω m² along c, 871 along b and 1300 along a, with a harmonic mean of 900. A product of over 999 isn't given as a value, since it is only rough, and the k-mesh's noise can make it far too low.", "With under 0.02 states per eV and atom at the Fermi level the sums are unsure, since the k-meshes may miss or misjudge such small pockets of carriers.", "The remaining notes are on the crystal's structure and ground state.", "The ground state's bands, in r²SCAN, touch or overlap only slightly, and that functional can close a real gap."]}, "run_times": {"this_property": ["r²SCAN single point with band energies, 7 runs (28 atoms, 108 k-points): from 16 s (bands at 40 k-points) to 45 s (bands at 565 k-points) on 16 vCPUs (AMD EPYC), summing to 3.4 min.", "BoltzTraP2, band interpolation and Boltzmann transport, 4 runs (28 atoms, 6 bands): from 2 s (40 irreducible k-points) to 5 s (565 irreducible k-points) on 4 vCPUs (AMD EPYC), summing to 12 s.", "Together these used 55 vCPU-minutes."]}}